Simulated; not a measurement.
{"property": "nucleation of a metal on a surface: a small cluster, flat against heaped", "metal": "W", "atoms": 6, "substrate": "α-cristobalite SiO₂(101) with 4.9 Si–CH₃ per nm²", "series": ["W clusters on α-cristobalite SiO₂(101) with 4.9 Si–CH₃ per nm², by the number of atoms", "Clusters of 6 atoms on α-cristobalite SiO₂(101) with 4.9 Si–CH₃ per nm², by the metal", "Clusters of 6 W atoms, by the substrate"], "slab": "The slab was cut from the bulk crystal, with two sheets of tetrahedra. Its lowest layers are held at the bulk's places, and their cut bonds are capped with H. Its top was annealed with the learned potential PET-MAD-S 1.6, and r²SCAN+rVV10 then chose among several forms. Its cell has 128 atoms.", "method": "Plane-wave PAW DFT, with a dipole correction, a 2×2 k-mesh and 0.03 eV of Gaussian smearing, from which the energies are extrapolated to none. r²SCAN+rVV10 (cutoff 570 eV) chose the structures. PBEsol (510 eV) and rev-vdW-DF2 (510 eV) relaxed those again wherever they give a value, with no wider search. All are on r²SCAN+rVV10's lattice. HSE06+D3(BJ) (510 eV) gives single points on r²SCAN+rVV10's structures. In the DFT code each final energy had a search for lower electronic states with collinear spins, which doesn't try every magnetic order. There is no spin–orbit, zero-point or thermal term, and no vibrations were calculated. The free atom is in each method's lowest state, which needn't be the real atom's.", "search": "The learned potentials PET-MAD-S v1.6.0 and PET-OMat-S v1.0.0 (with D3) and a third one relaxed 594 random, grown and altered starts, some of them as deep as the lone adatom, and any that split or came within 4.3 Å of its periodic image was dropped. r²SCAN+rVV10 at 450 eV on a 1×1 k-mesh shifted off Γ began to relax 30 of their low structures, and went on with 8, of which 4 had the full settings. A potential also chose some of the relaxations' steps, but every structure here ends on DFT's own forces (at most 0.06 eV/Å, or 0.08 in the other relaxed methods).", "definitions": "A cluster is heaped if an atom sits on top of others, or stands over 1.2 Å above one and clearly further from the slab, so an upright one counts. Any other is called flat, and can be tilted, puckered or even three-dimensional. Either may be a saddle. One under which a bond of the slab has parted counts apart, as reacted. Reactions, alloying and defects weren't searched for. But for their difference, the energies are of the lower of flat and heaped, and a positive binding is a gain.", "known_errors": "This method missed our own marks against measurements. In r²SCAN+rVV10, dimers' binding on metals had a median error of 47% (0.09 eV; always guessing the measured median gives 34%), too strong in 6 of 14, with the right sign in 10 of 11 changes over 0.1 eV. Lone atoms' binding, nearly all on metals, had a median error of 26% (0.53 eV; always guessing the measured median gives 15%), too strong in 21 of 26, with the right sign in 48 of 62 changes over 0.1 eV. Whether the flat cluster of six is the lower gave the observed wetting in 50 of 59 pairs, and wrongly said 'wets' in 9 and 'does not wet' in 0, while guessing that metals alone are wetted gets 50. No nitride, silica or passivated face was among these. A search of twice the effort from another seed, on 25 random pairs of this sort, ended over 0.1 eV lower for 8 of 129 structures and as much higher for 1 (by at most 1.2 eV, or 11% of that one's binding against free atoms). It found 6 forms that the first hadn't, and missed 3. With a denser mesh (and a metal one layer thicker) or a wider sheet, the binding per atom of 12 clusters of four against free atoms moved by at most 0.09 eV (2%). Heaped less flat moved by at most 0.11 eV (10% of its mean size), but for one case whose new search missed the lowest heap, by 2.0 eV.", "doubts": ["Some of these results are doubtful; see the notes after them."], "energies_eV": {"binding per atom, against lone adatoms": {"r²SCAN+rVV10": 4.14, "PBEsol": 5.17, "rev-vdW-DF2": 4.81, "HSE06+D3(BJ)": 3.83}, "binding of the last atom, against a lone adatom": {"r²SCAN+rVV10": 5.68, "PBEsol": 6.79, "rev-vdW-DF2": 6.18}, "energy per atom over the bulk metal": {"r²SCAN+rVV10": 3.89, "PBEsol": 3.75, "rev-vdW-DF2": 3.62}, "binding per atom, against free atoms": {"r²SCAN+rVV10": 4.47, "PBEsol": 5.4, "rev-vdW-DF2": 5.11, "HSE06+D3(BJ)": 4.26}, "binding against two clusters, of 4 and 2 atoms": {"r²SCAN+rVV10": 7.67, "PBEsol": 7.93, "rev-vdW-DF2": 7.27, "HSE06+D3(BJ)": 7.42}, "binding against two clusters, of 3 and 3 atoms": {"r²SCAN+rVV10": 8.47, "PBEsol": 8.23, "rev-vdW-DF2": 7.51}}, "agreement_on_the_sign": {"binding per atom, against lone adatoms": "all 4 methods agree"}, "forms_not_found": {"flat": "Of the flat structures that r²SCAN+rVV10 followed, 7 became heaped."}, "reacted_over_the_lowest_intact_in_r²SCAN+rVV10_eV": -1.81, "structures_in_r²SCAN+rVV10": {"surface_cell_ang": [[12.86, 0.0], [-2.05, 12.69]], "heaped": {"shape": "three-dimensional", "raised_atoms": 3, "distances_between_neighbours_ang": [2.4, 2.41, 2.41, 2.42, 2.42, 2.42, 2.42, 2.44, 2.45, 2.72, 2.78, 2.81], "each_atom's_nearest_in_the_slab_ang": ["H 2.21, H 2.26, C 2.59", "H 3.21", "H 4.19", "O 2.32", "H 2.18, H 2.24, C 2.59", "H 3.79"], "heights_over_the_clean_slab's_highest_atom_but_H_ang": [1.33, 2.78, 3.64, 0.63, 1.46, 3.15], "largest_move_of_a_slab_atom_but_H_ang": 0.4, "bader_charge_e": 0.19, "atoms'_Hirshfeld_moments_muB": [0.2, 0.4, 0.5, 0.2, 0.2, 0.4], "moment_of_the_cell_muB": 2.0, "highest_filled_and_lowest_empty_level_on_the_mesh_from_the_vacuum_eV": [-3.16, -2.5], "binding_within_the_cluster_lifted_off_and_frozen_eV": 25.0, "binding_of_that_frozen_cluster_to_the_slab_eV": 1.8, "distance_to_its_periodic_image_ang": 9.8, "atoms_from_its_middle_ang": ["W -0.44 1.48 -0.84", "W -1.56 -0.53 0.61", "W 0.11 1.01 1.47", "W -0.43 -0.83 -1.54", "W 1.61 0.16 -0.70", "W 0.71 -1.29 0.99"], "nearest_slab_atoms_ang": ["H 2.95 -0.93 -2.04", "H 0.18 3.17 -2.12", "H 2.61 0.81 -2.61", "H -1.65 2.85 -2.17", "O -0.82 -1.12 -3.80", "C 3.29 -0.06 -2.66", "C -0.77 3.27 -2.69", "H -1.55 -3.48 -2.00", "H -2.89 -2.41 -1.62", "C -2.46 -3.03 -2.40", "H 2.34 2.95 -1.98", "H 4.30 0.25 -2.37", "Si -2.15 -2.12 -3.97"]}, "reacted": {"shape": "three-dimensional", "distances_between_neighbours_ang": [2.33, 2.37, 2.38, 2.44, 2.44, 2.46, 2.5, 2.53, 2.56, 2.9, 2.92, 2.95], "each_atom's_nearest_in_the_slab_ang": ["O 2.24, H 2.45", "H 2.10, C 2.19", "H 2.42, C 2.69", "C 2.22, H 2.54", "Si 3.20, O 3.35", "H 1.81"], "heights_over_the_clean_slab's_highest_atom_but_H_ang": [0.18, 1.16, 3.09, 0.73, 1.43, 2.67], "slab_bonds_parted": {"C–H": 1, "C–Si": 1}, "largest_move_of_a_slab_atom_but_H_ang": 3.2, "bader_charge_e": 2.04, "atoms'_Hirshfeld_moments_muB": [0.0, 0.2, 0.0, 0.3, 0.7, 0.6], "moment_of_the_cell_muB": 2.0, "highest_filled_and_lowest_empty_level_on_the_mesh_from_the_vacuum_eV": [-3.52, -3.04], "distance_to_its_periodic_image_ang": 9.9, "atoms_from_its_middle_ang": ["W 0.94 0.73 -1.36", "W 0.98 -1.42 -0.38", "W -0.84 -0.23 1.54", "W -1.44 -0.92 -0.81", "W -1.05 1.40 -0.11", "W 1.41 0.44 1.13"], "nearest_slab_atoms_ang": ["H 2.09 -1.23 1.38", "C 2.07 -3.01 -1.41", "C -2.48 -2.18 0.70", "O -0.02 1.35 -3.30", "H -2.48 -1.99 1.80", "H 3.24 1.57 -1.42", "H -2.41 -2.67 -2.38", "H -0.81 -3.26 -1.79", "Si -1.41 0.34 -3.10", "H 1.39 -3.86 -1.29", "H -3.53 -2.04 0.42", "H 3.02 -3.28 -0.94", "H -2.25 -3.24 0.61", "C -1.78 -3.56 -2.21", "H -4.35 -0.32 -1.68", "H 2.79 3.22 -1.97", "C 3.56 2.44 -2.04", "Si 2.36 -2.65 -3.18", "Si 0.85 2.23 -4.38"]}}, "states_in_HSE06+D3(BJ)": {"heaped": {"moment_of_the_cell_muB": 2.0, "highest_filled_and_lowest_empty_level_on_the_mesh_from_the_vacuum_eV": [-3.23, -2.23]}, "clean slab": {"band_edges_from_the_vacuum_on_a_2x2_mesh_through_Gamma_eV": [-8.12, -0.72]}}, "lone_adatom": {"binding_against_the_free_atom_eV": {"r²SCAN+rVV10": 0.33, "PBEsol": 0.22, "rev-vdW-DF2": 0.3, "HSE06+D3(BJ)": 0.44}, "in_r²SCAN+rVV10": {"each_atom's_nearest_in_the_slab_ang": ["H 2.65, H 2.71, H 2.77"], "heights_over_the_clean_slab's_highest_atom_but_H_ang": [0.66], "largest_move_of_a_slab_atom_but_H_ang": 0.15, "bader_charge_e": 0.11, "atoms'_Hirshfeld_moments_muB": [5.5], "moment_of_the_cell_muB": 6.0, "highest_filled_and_lowest_empty_level_on_the_mesh_from_the_vacuum_eV": [-4.01, -1.72]}}, "free_atom's_unpaired_electrons": {"r²SCAN+rVV10": 6.0, "PBEsol": 6.0, "rev-vdW-DF2": 6.0, "HSE06+D3(BJ)": 6.0}, "bulk_metal_cohesive_energy_eV": {"r²SCAN+rVV10": 8.35, "PBEsol": 9.14, "rev-vdW-DF2": 8.73}, "clean_slab_in_r²SCAN+rVV10": {"band_edges_from_the_vacuum_on_a_2x2_mesh_through_Gamma_eV": [-7.33, -0.64]}, "other_runs": "Those of the lone adatom, the clean slab and the other references are in this pair's record of two atoms, and each smaller cluster's in its own.", "notes_on_the_results": {"doubts": ["With 1, 2, 3, 4, 5 and 6 W a reacted structure lies lower in r²SCAN+rVV10, so the intact ones that the energies use are only metastable."]}, "run_times": ["relaxations with a learned potential, and not DFT, 4 runs (134 atoms): 2 to 36 s each on one shared H100.", "search for a cluster's structures on the learned potential PET-MAD-S v1.6.0 (134 atoms): 1,745 s on 8 vCPUs (AMD EPYC).", "search for a cluster's structures on the learned potential PET-OMat-S v1.0.0 (134 atoms): 1,605 s on 8 vCPUs (AMD EPYC).", "r²SCAN+rVV10 points of a first look at a cluster (first steps chosen on PET-MAD-S v1.6.0, corrected to them), in the DFT code, 5 runs (134 atoms): 421 to 1,233 s each on 8 vCPUs (AMD EPYC, AMD EPYC 9755, Intel Xeon).", "r²SCAN+rVV10 points of a first look at a cluster (first steps chosen on PET-OMat-S v1.0.0, corrected to them), in the DFT code, 11 runs (134 atoms): 412 to 1,684 s each on 8 vCPUs (AMD EPYC, AMD EPYC 9755, Intel Xeon).", "r²SCAN+rVV10 points of a first look at a cluster, in the DFT code, 5 runs (134 atoms): 385 to 1,861 s each on 8 vCPUs (AMD EPYC, AMD EPYC 9755, Intel Xeon).", "r²SCAN+rVV10 points that relax a cluster (first steps chosen on PET-MAD-S v1.6.0, corrected to them), in the DFT code, 2 runs (134 atoms): 1,299 to 2,395 s each on 8 vCPUs (AMD EPYC 9755).", "r²SCAN+rVV10 points that relax a cluster, in the DFT code, 3 runs (134 atoms): 318 to 739 s each on 8 vCPUs (AMD EPYC 9755, Intel Xeon).", "r²SCAN+rVV10 points that relax a cluster, with the search for lower states, in the DFT code, 2 runs (134 atoms): 725 to 744 s each on 16 vCPUs (AMD EPYC).", "r²SCAN+rVV10 points that relax a cluster, with the search for lower states (first steps chosen on PET-MAD-S v1.6.0, corrected to them), in the DFT code (134 atoms): 1,199 s on 16 vCPUs (Intel Xeon).", "search for a cluster's structures at the lone adatom's depth, on the learned potential PET-MAD-S v1.6.0, 2 runs (134 atoms): 489 to 884 s each on 16 vCPUs (AMD EPYC).", "search for a cluster's structures at the lone adatom's depth, on the learned potential PET-OMat-S v1.0.0, 2 runs (134 atoms): 355 to 430 s each on 16 vCPUs (Intel Xeon).", "r²SCAN+rVV10 points that relax a cluster (first steps chosen on PET-OMat-S v1.0.0, corrected to them), in the DFT code (134 atoms): 2,706 s on 8 vCPUs (Intel Xeon).", "r²SCAN+rVV10 points of a first look at a cluster (first steps chosen on PET-MAD-S v1.6.0, corrected to them), in the DFT code, 5 runs (134 atoms): 28 to 69 s each on one H100.", "r²SCAN+rVV10 points of a first look at a cluster (first steps chosen on PET-OMat-S v1.0.0, corrected to them), in the DFT code, 4 runs (134 atoms): 24 to 44 s each on one H100.", "r²SCAN+rVV10 points that relax a cluster (first steps chosen on PET-OMat-S v1.0.0, corrected to them), in the DFT code (134 atoms): 108 s on one H100.", "r²SCAN+rVV10 points that relax a cluster (first steps chosen on PET-MAD-S v1.6.0, corrected to them), in the DFT code (134 atoms): 38 s on one H100.", "r²SCAN+rVV10 points that relax a cluster, with the search for lower states (first steps chosen on PET-MAD-S v1.6.0, corrected to them), in the DFT code (134 atoms): 71 s on one H100.", "PBEsol points that relax a cluster, with the search for lower states, in the DFT code (134 atoms): 534 s on 16 vCPUs (AMD EPYC).", "rev-vdW-DF2 points that relax a cluster, with the search for lower states, in the DFT code (134 atoms): 594 s on 16 vCPUs (Intel Xeon).", "HSE06+D3(BJ) single point of a cluster on its slab, with the search for lower states, in the DFT code (134 atoms): 6,969 s on 32 vCPUs (Intel Xeon).", "r²SCAN+rVV10 single points of a cluster lifted off its slab, with the search for lower states, in the DFT code (6 atoms): 183 s on 8 vCPUs (AMD EPYC)."]}